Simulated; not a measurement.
{"formula": "TeAt2", "space_group": "P1", "property": "relaxed structure and formation energy", "method": {"name": "r²SCAN+rVV10", "program": "our DFT code", "known_error": "On layered crystals in our tests, it missed measured formation enthalpies by 0.08 eV per atom and volumes by 1.9% on average."}, "notes": ["A learned potential took the relaxation's first steps, and DFT finished it. No distortion of lower symmetry was looked for, except any that an order of spins or orbitals brings, so the crystal may be unstable against one.", "The values with spin–orbit coupling rest on a further run, with no atom moved. All the others leave it out. In our tests on six compounds, our DFT code and VASP differed by 0.01 eV per atom on average in the coupling's effect on the formation energy.", "The hull is built from a list of measured and predicted phases of these elements, in the same method. Most of those were relaxed by a learned potential and then loosely by DFT, which in a few left the potential's cell as it was.", "A label such as Te1 counts that element's sites, in the structure's order.", "Nearly all the compounds of At from which the hull is built are copies of like elements' compounds, so a missing competing phase is likelier than usual.", "Spin–orbit coupling, left out unless a result names it, is strong in At. In our r²SCAN tests it raised four astatides' formation energies by 0.2 eV per At atom, lowered KAtF₄'s by as much, and narrowed the astatides' gaps by up to 0.9 eV.", "Astatine has no stable isotope, so this crystal is radioactive.", "The gap in r²SCAN+rVV10 is typically 20 to 30% too narrow, by our tests.", "With spin–orbit coupling a gap in r²SCAN+rVV10 is usually too narrow, so it needn't be nearer the real one than the gap without."], "structure": {"cell": {"a": 6.527, "b": 6.745, "c": 8.815, "alpha": 78.32, "beta": 84.15, "gamma": 59.09}, "sites": [["Te", "1a", 0, 0, 0], ["Te", "1a", -0.0004, 0.2681, 0.7107], ["At", "1a", 0.0878, 0.5878, 0.3539], ["At", "1a", 0.5493, 0.4267, 0.5707], ["At", "1a", 0.55, 0.2894, 0.1389], ["At", "1a", 0.932, 0.668, 0.8548]], "relaxed_in": "r²SCAN+rVV10", "before_relaxation": {"source": "a guess, made by putting other elements into another crystal's structure, with its cell estimated from like compounds, by learned potentials and a fit to DFT's volumes", "space_group": "P1", "cell": {"a": 6.752, "b": 6.809, "c": 8.936, "alpha": 80.71, "beta": 85.97, "gamma": 60.44}, "sites": [["Te", "1a", 0, 0, 0], ["Te", "1a", 0.0017, 0.2506, 0.7173], ["At", "1a", 0.1098, 0.574, 0.353], ["At", "1a", 0.5659, 0.4021, 0.5764], ["At", "1a", 0.5668, 0.2861, 0.1322], ["At", "1a", 0.9398, 0.6571, 0.8549]]}}, "values": {"formation_energy_eV_per_atom": 0.044, "energy_above_hull_meV_per_atom": 69, "band_gap_eV": 1.27, "gap_is_direct": false, "least_direct_gap_eV": 1.57, "density_g_per_cm3": 5.58, "volume_Å3_per_atom": 54.34, "magnetic_order": "none", "formation_energy_with_spin_orbit_eV_per_atom": 0.056, "band_gap_with_spin_orbit_eV": 0.95, "least_direct_gap_with_spin_orbit_eV": 1.18, "dimensions_of_bonding": 2, "is_polar": true, "nearest_neighbours_Å": {"Te–Te": 2.81, "Te–At": 2.88, "At–At": 3.3}, "neighbours": {"Te1": "1 Te at 2.81 Å and 3 At (1 at 2.88, 1 at 3.02 and 1 at 3.61 Å)", "Te2": "1 Te at 2.81 Å and 3 At (1 at 2.88, 1 at 3.02 and 1 at 3.61 Å)", "At1": "2 At at 3.30 Å and 2 Te at 3.61 Å", "At2": "1 Te at 2.88 Å and 1 At at 3.30 Å (Te–At–At 170°)", "At3": "1 Te at 2.88 Å and 1 At at 3.30 Å (Te–At–At 170°)", "At4": "2 Te at 3.02 Å (166° apart)"}, "lowest_mixture_of_other_formulas": [{"formula": "TeAt3", "space_group": "C2/m", "share_of_atoms": 0.667, "formation_energy_eV_per_atom": -0.027, "structure_is_by_analogy": true}, {"formula": "TeAt", "space_group": "C2/m", "share_of_atoms": 0.333, "formation_energy_eV_per_atom": -0.02, "structure_is_by_analogy": true}], "energy_above_that_mixture_meV_per_atom": 69}, "notes_on_the_results": {"notes": ["The crystal's structure is within 0.1 Å of space group C2.", "The strongest bonds, judged by their lengths, form layers, and the shortest contact between those is Te–At at 3.61 Å.", "The formation energy is relative to trigonal Te and solid At₂ (a calculated form, as the solid has never been made).", "Another structure of this formula, one built by analogy with a form of TeBr₂, in space group P1, made of separate Te₂At₄ molecules, lies 36 meV per atom below the crystal. That structure has a formation energy of 0.008 eV per atom and 42.4 Å³ per atom, and is listed with 6 atoms in its primitive cell. On its own mesh of k-points, that structure's gap is 0.7 eV in r²SCAN+rVV10 (a full calculation, which looks between those k-points, may find it up to 1 eV narrower, or closed).", "No moments survive from a start with parallel spins.", "The band gap is indirect, from a point near k = (0.51, 0.03, 0.18) to a point near k = (0.2, 0.44, −0.01). The least direct gap lies at a point near k = (0.3, 0.01, 0.49). Here k is in the reciprocal axes of the conventional cell."]}, "run_times": {"relaxation_and_ground_state": ["The learned potential PET-MAD, first guess at the structure, which DFT may not use (6 atoms): 10 s on 4 vCPUs (Intel Xeon).", "Our DFT code, r²SCAN+rVV10 single point, 2 runs (6 atoms): 58 s (18 k-points) and 2.9 min (32 k-points, spin-polarised) on 4 vCPUs (Intel Xeon).", "Our DFT code, r²SCAN+rVV10 relaxation, unconverged, 2 runs (6 atoms, 30 steps): 7.4 min (32 k-points) and 15 min (144 k-points) on 16 vCPUs (Intel Xeon).", "Our DFT code, r²SCAN+rVV10 relaxation, 2 runs (6 atoms): 37 s (48 k-points, 3 steps) and 68 s (144 k-points, 2 steps) on 16 vCPUs (Intel Xeon).", "Our DFT code, r²SCAN+rVV10 single point with band energies, 2 runs (6 atoms, 48 k-points): 31 s (bands at 85 k-points) and 53 s (bands at 145 k-points) on 16 vCPUs (Intel Xeon).", "Our DFT code, r²SCAN+rVV10 single point with band energies, 2 runs (6 atoms, 48 k-points): 97 s (bands at 45 k-points) and 1.9 min (bands at 15 k-points) on 4 vCPUs (Intel Xeon).", "Our DFT code, r²SCAN+rVV10+SOC single point with band energies, 2 runs (6 atoms, 18 k-points): 48 s (bands at 15 k-points) and 14 min (with a search for the band edges over many further k-points) on 16 vCPUs (Intel Xeon).", "Together these used 11 vCPU-hours."]}}